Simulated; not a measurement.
{"subject": "Segregation of Ag to the Σ7 (111) twist boundary of Cu (fcc)", "series": ["Guests at the Σ7 (111) twist boundary of Cu (fcc), in which the guest changes", "Ag at the grain boundaries of Cu (fcc), in which the boundary changes", "Ag at the Σ7 (111) twist boundary of fcc metals, in which the host changes"], "method": "Plane-wave PAW r²SCAN, at a cutoff of 450 eV, with no spin–orbit coupling, zero-point energy or entropy. The periodic cell has 273 sites and one guest for every 1.16 nm² of the boundary, 11.6 Å from its images. Its size is fixed, and its second boundary, whose atoms are held, is 14.6 Å away. The learned potential PET-MAD proposed forms at the boundary from 43 starts. r²SCAN relaxed 12 of those forms, mostly the likeliest to be lowest. The perfect crystal, in a cell of 108 sites, was searched likewise. The starts had the guest both on sites and in holes, and an atom that it replaces goes to the perfect crystal. The boundary has more symmetry than the whole cell, so some of the forms that were relaxed may be near copies. Only the lowest of any that match is listed. A guest beside a vacancy wasn't tried, and a large one may lie lower there. Relaxations ran to 0.015 eV/Å, looser than the program's default, on 4 k-points with a Gaussian smearing of 0.25 eV. Each energy is a single point on 20 k-points, at a smearing of 0.15 eV, with a search for lower electronic states, extrapolated to no smearing. In those the program solves a few k-points and interpolates to the rest, which isn't its default, and the search's trials take a coarser mesh. The other cells' meshes are about as dense. The other methods are such single points on r²SCAN's lowest structures, scaled to their own volume of Cu: PBEsol (360 eV, lengths × 0.9964) and RPBE (360 eV, lengths × 1.0269). Neighbours are an element's atoms up to 1.25 times as far as its nearest. A segregation energy is a form's energy less that of the guest's lowest form in the perfect crystal, so a negative one means that the boundary binds it. Whether the guest would dissolve or precipitate isn't tested.", "known_errors": "In our tests on 14 cases in metals, twice the area moved the lowest segregation energy by 0.04 eV on average (6% of the mean size, and at most 0.20 eV), and the change in the work of separation by 0.05 eV on average (5% of the mean size, and at most 0.39 eV). Harder searches on other potentials found a form over 0.05 eV lower, in the bulk or at the boundary, in none of 40 random cases, and on the faces in 1 of 40.", "lab_check": "This sort missed its lab check, of segregation energies in metals. Differences between guests' enthalpies in one metal were off by 0.43 eV, or 139% of their measured size. The median of three of our higher-energy boundaries stood for a polycrystal. Ours is the lowest site's energy at 0 K, while a measurement is made hot, and averages over many sites.", "clean_boundary": {"method": "r²SCAN", "crystal": "fcc", "sigma": 7, "disorientation_deg": 38.21, "energy_J_m2": 0.41, "excess_volume_A": 0.11, "work_of_separation_J_m2": 2.73, "roomiest_hole_radius_A": 1.83, "roomiest_hole_radius_in_the_bulk_A": 1.79, "repeat_in_coincidence_cells": 1, "found_by": "A search of 3,445 trials on interatomic potentials, ranked by the learned PET-MAD, varied the grains' slide, the boundary's number of atoms and its repeat, at the crystal's composition. r²SCAN relaxed the lowest candidates, and this is the lowest of those that ended soundly, or the simplest that ties with it. Another form lies within 3% of its energy."}, "in_the_perfect_crystal": [{"form": "in place of Cu", "r²SCAN": {"site_without_the_guest": {"neighbours": "12 Cu at a mean 2.53 Å", "Voronoi_volume_A3": 11.4}, "guest_to_neighbours_A": {"Cu": [2.59, 2.59, 2.59, 2.59, 2.59, 2.59, 2.59, 2.59, 2.59, 2.59, 2.59, 2.59]}, "guest_Voronoi_volume_A3": 12.3, "largest_move_of_the_host_A": 0.06, "guest_Bader_charge_e": -0.17}}], "at_the_boundary": [{"form": "in place of Cu, 1.1 Å from the plane (the roomiest site)", "r²SCAN": {"site_without_the_guest": {"neighbours": "10 Cu at a mean 2.51 Å", "Voronoi_volume_A3": 11.9}, "guest_to_neighbours_A": {"Cu": [2.43, 2.57, 2.59, 2.6, 2.61, 2.62, 2.62, 2.63, 2.63, 2.64, 2.99]}, "guest_Voronoi_volume_A3": 13.1, "largest_move_of_the_host_A": 0.22, "guest_Bader_charge_e": -0.13, "segregation_energy_eV": -0.18}}, {"form": "in place of Cu, 1.1 Å from the plane", "r²SCAN": {"site_without_the_guest": {"neighbours": "11 Cu at a mean 2.54 Å", "Voronoi_volume_A3": 11.8}, "guest_to_neighbours_A": {"Cu": [2.43, 2.57, 2.57, 2.61, 2.61, 2.62, 2.62, 2.64, 2.64, 2.64, 2.89]}, "guest_Voronoi_volume_A3": 13.0, "largest_move_of_the_host_A": 0.21, "guest_Bader_charge_e": -0.14, "segregation_energy_eV": -0.16}}, {"form": "in place of Cu, 1.1 Å from the plane", "r²SCAN": {"site_without_the_guest": {"neighbours": "11 Cu at a mean 2.54 Å", "Voronoi_volume_A3": 11.8}, "guest_to_neighbours_A": {"Cu": [2.43, 2.55, 2.59, 2.6, 2.6, 2.61, 2.62, 2.63, 2.64, 2.66, 2.92, 2.97]}, "guest_Voronoi_volume_A3": 13.0, "largest_move_of_the_host_A": 0.19, "guest_Bader_charge_e": -0.14, "segregation_energy_eV": -0.16}}, {"form": "in place of Cu, 1.1 Å from the plane", "r²SCAN": {"site_without_the_guest": {"neighbours": "11 Cu at a mean 2.54 Å", "Voronoi_volume_A3": 11.8}, "guest_to_neighbours_A": {"Cu": [2.44, 2.56, 2.57, 2.61, 2.61, 2.61, 2.62, 2.63, 2.64, 2.65, 2.84]}, "guest_Voronoi_volume_A3": 13.0, "largest_move_of_the_host_A": 0.19, "guest_Bader_charge_e": -0.14, "segregation_energy_eV": -0.16}}, {"form": "in place of Cu, 3.1 Å from the plane (the tightest site)", "r²SCAN": {"site_without_the_guest": {"neighbours": "12 Cu at a mean 2.53 Å", "Voronoi_volume_A3": 11.4}, "guest_to_neighbours_A": {"Cu": [2.58, 2.58, 2.58, 2.59, 2.59, 2.59, 2.59, 2.6, 2.6, 2.6, 2.6, 2.6]}, "guest_Voronoi_volume_A3": 12.3, "largest_move_of_the_host_A": 0.09, "guest_Bader_charge_e": -0.18, "segregation_energy_eV": 0.0}}], "lowest_form": {"segregation_energy_eV": {"r²SCAN": -0.18, "PBEsol": -0.16, "RPBE": -0.14}, "agreement": "The methods agree on the sign. In r²SCAN, PBEsol and RPBE the boundary binds the guest. They span 0.04 eV, or 22% of the largest."}, "cohesion": {"method": "The cell is parted at the weakest cut that was found for the clean boundary (others may be as weak) by 13 Å of vacuum, with a dipole correction, and relaxed. The change in the work of separation is the guest's energy on the faces less that in its lowest form at the boundary (Rice and Wang's measure), so a positive one strengthens it and a negative one embrittles it. This is ideal brittle parting, with no plasticity, and it matters only as far as the guest gathers there. r²SCAN relaxed 3 of the potential's forms on the faces.", "lab_check": "This sort passed its lab check, of the sign of a guest's effect on cohesion in metals. Most of those measurements are loose, and the size of the change is unchecked.", "with_the_guest_in_its_lowest_form_on_or_just_under_either_face": {"form": "in place of Cu, 0.3 Å beyond the outermost plane of a face", "r²SCAN": {"site_without_the_guest": {"neighbours": "9 Cu at a mean 2.52 Å"}, "guest_to_neighbours_A": {"Cu": [2.61, 2.61, 2.61, 2.61, 2.61, 2.61, 2.74, 2.74, 2.75]}, "largest_move_of_the_host_A": 0.08, "guest_Bader_charge_e": -0.13, "change_in_work_function_eV": -0.01, "segregation_energy_eV": -0.6}, "change_in_work_of_separation_eV_per_guest": {"r²SCAN": -0.42, "PBEsol": -0.39, "RPBE": -0.37}, "at_this_coverage": {"r²SCAN": {"J_m2": -0.06, "percent_of_the_clean_work": -2.1}}, "agreement": "The methods agree on the sign. In r²SCAN, PBEsol and RPBE it lowers the work of separation of the boundary. They span 0.05 eV, or 12% of the largest."}, "with_the_guest_left_where_that_cut_finds_it": "the same form"}, "structure": {"about": "The lowest form at the boundary, relaxed in r²SCAN, in Å, from the guest outwards. The boundary is normal to z.", "cell": [[10.034, 5.793, 0.0], [-10.034, 5.793, 0.0], [0.919, 1.847, 27.057]], "atoms": "Ag 0.00 0.00 0.00; Cu 0.05 0.50 -2.38; Cu -0.51 -2.52 0.03; Cu 1.98 -1.67 0.01; Cu -0.97 -1.09 2.15; Cu -2.49 -0.77 0.06; Cu 1.48 -0.24 2.14; Cu -1.91 1.79 0.09; Cu 0.53 2.58 0.05; Cu -0.47 1.44 2.15; Cu 2.48 0.91 0.03; Cu 0.55 -2.03 -2.12; Cu -1.80 -1.26 -2.16; Cu 2.44 -0.40 -2.10; Cu -2.38 1.21 -2.16; Cu 1.94 2.10 -2.08; Cu 0.97 -2.70 2.11; Cu -2.85 0.60 2.12; Cu -0.49 2.91 -2.11; Cu 1.92 2.24 2.12; Cu 1.51 -4.07 0.08; Cu 4.28 -0.74 0.08; Cu -2.83 -3.32 0.04; Cu -4.28 0.87 0.03; Cu -1.42 -3.56 2.13; Cu -0.44 -0.96 -4.26; Cu -3.35 -1.91 2.11; Cu 2.84 3.36 0.03; Cu 3.37 -1.90 2.11; Cu -1.43 4.18 0.02; Cu 0.49 -1.34 4.19; Cu -1.42 0.32 4.19; Cu 3.85 0.60 2.14; Cu 0.01 3.91 2.12; Cu -2.39 3.10 2.12; Cu 0.97 1.14 4.19; Cu -1.40 -3.69 -2.09; Cu 1.52 0.73 -4.25; Cu 2.86 -2.87 -2.11; Cu -0.95 1.57 -4.27; Cu -4.23 -0.40 -2.10; Cu 1.95 -1.76 -4.19; Cu 4.30 1.21 -2.15; Cu -0.94 -4.94 0.03; Cu -4.79 -1.63 0.01; Cu -2.82 -0.12 -4.20; Cu -1.90 -2.18 4.20; Cu 3.87 -3.31 0.04; Cu 2.89 -0.52 4.19; Cu -3.87 3.36 0.03; Cu -0.94 2.81 4.19; Cu -2.80 3.77 -2.10; Cu 0.95 -4.59 -2.15; Cu 0.93 5.07 0.07; Cu 4.86 1.74 0.08; Cu -3.83 -2.86 -2.10; Cu 1.53 4.53 -2.14; Cu 0.99 3.18 -4.18; Cu 0.03 -3.42 -4.18; Cu -2.36 -2.61 -4.18; Cu 4.87 -1.26 -2.15; Cu -4.73 2.10 -2.08; Cu 0.50 -5.18 2.13; Cu -5.23 -0.24 2.12; Cu 0.02 -3.82 4.18; Cu -4.76 2.24 2.12; Cu -3.80 -0.51 4.18; Cu 2.40 -2.99 4.18; Cu -3.33 1.97 4.18; Cu 4.30 3.08 2.11; Cu 3.87 -0.12 -4.20; Cu 3.36 1.97 4.19; Cu 1.45 3.62 4.19; Cu -3.31 2.39 -4.18; Cu 3.39 2.39 -4.18; Cu -1.40 4.04 -4.19; Cu 5.74 -1.07 2.14; Cu 0.01 0.03 6.25; Cu 1.00 -0.65 -6.28; Cu -1.40 0.18 -6.28; Cu 2.42 -4.24 -4.20; Cu 4.33 -2.60 -4.18; Cu -4.73 -1.76 -4.19; Cu 0.52 1.83 -6.28; Cu -6.69 -0.02 0.11; Cu 6.69 -0.02 0.12; Cu -5.20 0.72 -4.18; Cu 4.79 -2.18 4.19; Cu -0.46 -2.45 6.25; Cu -2.37 -0.79 6.26; Cu 1.93 -1.62 6.25; Cu 6.23 1.41 2.14; Cu -1.90 1.69 6.25; Cu -0.92 -2.32 -6.27; Cu 5.27 0.31 4.20; Cu 2.40 0.87 6.25; Cu -0.46 5.29 4.19; Cu 0.49 2.52 6.26; Cu -6.14 -2.02 -2.12; Cu -1.86 -5.07 -4.19; Cu 2.92 1.01 -6.27; Cu -6.64 0.49 -2.18; Cu -1.88 2.67 -6.27; Cu 6.73 0.49 -2.17; Cu 1.47 -3.13 -6.25; Cu -5.71 1.14 4.19; Cu -3.30 -1.48 -6.25; Cu 3.38 -1.48 -6.25; Cu 5.76 1.56 -4.20; Cu -3.78 1.01 -6.25; Cu 2.43 3.49 -6.25; Cu -7.14 1.42 2.13; Cu 0.04 4.31 -6.25; Cu 6.26 -0.93 -4.20; Cu -6.20 -1.34 4.18; Cu 1.45 -4.10 6.24; Cu -2.86 -3.27 6.26; Cu -4.29 0.87 6.25; Cu 5.74 2.80 4.19; Cu 4.32 -0.79 6.26; Cu 2.88 3.35 6.25; Cu -1.41 4.18 6.25; Cu -0.43 -4.79 -6.25; Cu -2.83 -3.97 -6.25; Cu -7.64 -1.07 2.13; Cu -4.76 -1.61 6.25; Cu 3.83 -3.27 6.25; Cu -3.81 3.34 6.25; Cu 4.79 1.69 6.25; Cu 0.97 5.00 6.26; Cu 5.30 0.18 -6.26; Cu -7.12 -0.93 -4.20; Cu 0.04 0.46 -8.33; Cu 7.18 -1.34 4.20; Cu 8.15 -0.24 2.13; Cu -0.46 1.40 8.31; Cu 1.45 -0.24 8.32; Cu -0.93 -1.08 8.33; Cu -5.69 -0.65 -6.25; Cu 0.52 -2.02 -8.33; Cu -1.87 -1.20 -8.33; Cu 2.43 -0.37 -8.32; Cu -5.21 -3.13 -6.25; Cu -2.35 1.29 -8.33; Cu 0.99 -2.72 8.30; Cu -2.86 0.59 8.30; Cu 7.66 1.14 4.20; Cu 1.96 2.12 -8.32; Cu 5.77 -2.30 -6.25; Cu 1.91 2.25 8.32; Cu -0.44 2.95 -8.33; Cu -6.17 1.83 -6.25; Cu -8.11 0.32 4.19; Cu -6.67 0.03 6.25; Cu -1.43 -3.55 8.32; Cu -3.32 -1.88 8.33; Cu -2.36 3.08 8.30; Cu 3.83 0.59 8.30; Cu 6.70 0.03 6.26; Cu 3.37 -1.89 8.33; Cu 0.02 3.91 8.33; Cu -1.39 -3.68 -8.32; Cu 2.91 -2.85 -8.32; Cu -4.26 -0.37 -8.31; Cu 9.14 -0.41 -2.10; Cu 4.35 1.29 -8.32; Cu 1.00 -4.50 -8.32; Cu -3.78 -2.85 -8.32; Cu 4.82 -1.19 -8.32; Cu -4.74 2.12 -8.31; Cu -5.24 -0.24 8.32; Cu -4.78 2.24 8.32; Cu 4.33 3.08 8.30; Cu 2.41 4.71 8.32; Cu 7.69 -0.65 -6.26; Cu 5.76 -1.08 8.33; Cu -8.08 0.18 -6.26; Cu -9.51 -0.13 -4.20; Cu -0.44 -0.91 -10.39; Cu -1.47 0.27 10.35; Cu 6.22 1.40 8.31; Cu 0.54 -1.34 10.40; Cu 0.96 1.12 10.40; Cu 1.48 0.74 -10.38; Cu -0.91 1.58 -10.39; Cu -6.17 -2.02 -8.32; Cu -6.65 0.46 -8.32; Cu 1.96 -1.73 -10.38; Cu 6.73 0.46 -8.32; Cu -0.88 2.74 10.35; Cu -2.82 -0.08 -10.38; Cu 2.86 -0.49 10.39; Cu -1.89 -2.17 10.42; Cu 1.00 3.23 -10.38; Cu 0.05 -3.39 -10.39; Cu -2.34 -2.57 -10.38; Cu 0.03 -3.76 10.33; Cu -3.32 2.03 10.33; Cu -7.15 1.40 8.31; Cu 3.37 2.03 10.33; Cu 9.09 0.87 6.25; Cu 2.46 -3.05 10.35; Cu 3.87 -0.08 -10.38; Cu -3.83 -0.49 10.39; Cu 1.45 3.63 10.42; Cu -3.30 2.40 -10.39; Cu 3.39 2.40 -10.38; Cu 7.20 -2.02 -8.32; Cu -1.39 4.06 -10.38; Cu 2.43 -4.22 -10.38; Cu -4.73 -1.73 -10.38; Cu 4.35 -2.57 -10.38; Cu 5.22 0.27 10.35; Cu -5.22 0.74 -10.38; Cu 8.14 -0.24 8.32; Cu -2.80 4.45 10.40; Cu 4.80 -2.17 10.42; Cu -0.49 5.31 10.39; Cu -1.87 -5.05 -10.38; Cu -5.73 1.12 10.40; Cu 0.52 -5.88 -10.37; Cu 3.89 4.45 10.40; Cu -4.25 -4.21 -10.38; Cu -8.56 -1.20 -8.32; Cu 6.25 -0.91 -10.39; Cu 5.80 2.74 10.35; Cu 9.12 -0.37 -8.32; Cu 0.98 -0.63 -12.45; Cu -1.39 0.22 -12.43; Cu 1.44 -0.15 12.51; Cu 0.52 1.86 -12.45; Cu -7.13 -0.91 -10.38; Cu -0.90 0.73 12.58; Cu -9.55 0.59 8.30; Cu -0.50 -1.83 12.54; Cu -0.90 -2.29 -12.46; Cu 0.94 2.36 12.53; Cu 2.90 1.03 -12.43; Cu -1.86 2.70 -12.45; Cu -2.81 -0.98 12.53; Cu 1.48 -3.09 -12.45; Cu -3.29 -1.46 -12.43; Cu 7.65 1.12 10.40; Cu 3.40 -1.46 -12.43; Cu 1.86 -2.59 12.58; Cu -3.79 1.03 -12.43; Cu -1.49 3.20 12.58; Cu -3.34 1.44 12.60; Cu 3.35 1.44 12.60; Cu 3.88 -0.98 12.53; Cu 0.06 4.33 -12.43; Cu -8.16 0.27 10.35; Cu -0.44 -4.77 -12.43; Cu 0.01 -4.35 12.60; Cu -2.82 -3.94 -12.44; Cu 0.53 4.81 12.53; Cu 2.85 3.96 12.54; Cu 5.30 0.22 -12.43; Cu -5.25 -0.15 12.51; Cu 3.87 -3.94 -12.44; Cu -3.84 3.96 12.54; Cu -5.71 -0.63 -12.45; Cu -5.20 -3.09 -12.45; Cu 5.79 0.73 12.58; Cu 5.78 -2.29 -12.46; Cu -5.75 2.36 12.53; Cu 5.20 3.20 12.58; Cu 7.67 -0.63 -12.45; Cu -7.59 0.73 12.58; Cu -7.59 -2.29 -12.45; Cu -8.08 0.22 -12.43; Cu 7.63 2.36 12.53; Cu 8.13 -0.15 12.51"}, "run_times": ["relaxations with the learned potential PET-MAD, which propose the guest's sites, 3 runs (108 to 273 atoms): 132 to 428 s each on 16 vCPUs (AMD EPYC).", "r²SCAN relaxation, 4 runs (108 to 109 atoms): 87 to 290 s each on 8 vCPUs (AMD EPYC).", "r²SCAN single point, with a search for lower electronic states, in the DFT code (108 atoms): 354 s on 16 vCPUs (AMD EPYC).", "r²SCAN single point, with a search for lower electronic states, in the DFT code, 2 runs (108 to 273 atoms): 40 to 140 s each on one H200.", "PBEsol stresses of the perfect crystal, for its lattice, in the DFT code (1 atoms): 4 s on 16 vCPUs (AMD EPYC).", "PBEsol single point, with a search for lower electronic states, in the DFT code, 2 runs (108 atoms): 292 to 319 s each on 8 vCPUs (AMD EPYC).", "RPBE stresses of the perfect crystal, for its lattice, in the DFT code (1 atoms): 5 s on 16 vCPUs (AMD EPYC).", "RPBE single point, with a search for lower electronic states, in the DFT code, 2 runs (108 atoms): 348 to 466 s each on 8 vCPUs (AMD EPYC).", "r²SCAN relaxation, 18 runs (273 to 274 atoms): 166 to 927 s each on 32 vCPUs (AMD EPYC, AMD EPYC 9755, Intel Xeon).", "r²SCAN single point, with a search for lower electronic states, in the DFT code, 8 runs (273 atoms): 1,318 to 3,630 s each on 32 vCPUs (AMD EPYC 9755, Intel Xeon).", "PBEsol single point, with a search for lower electronic states, in the DFT code (273 atoms): 1,355 s on 32 vCPUs (AMD EPYC 9755).", "PBEsol single point, with a search for lower electronic states, in the DFT code, 2 runs (273 atoms): 43 to 69 s each on one H200.", "RPBE single point, with a search for lower electronic states, in the DFT code (273 atoms): 1,070 s on 32 vCPUs (Intel Xeon).", "RPBE single point, with a search for lower electronic states, in the DFT code, 2 runs (273 atoms): 49 to 71 s each on one H200.", "r²SCAN relaxation (273 atoms): 20 s on one H200.", "r²SCAN single point, with a search for lower electronic states, in the DFT code (273 atoms): 113 s on one H100.", "PBEsol single point, with a search for lower electronic states, in the DFT code (273 atoms): 57 s on one H100.", "RPBE single point, with a search for lower electronic states, in the DFT code (273 atoms): 64 s on one H100."]}